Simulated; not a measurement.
{"property": "segregation of a dopant, solute or vacancy to a planar fault", "host": "NiAl", "host_structure": "B2", "fault": "antiphase boundary on (1 1 0), with a shift of 1/2[1 -1 1]", "guest": "Zr on a site of Ni", "series": ["Guests on sites of Ni at the antiphase boundary on (1 1 0), with a shift of 1/2[1 -1 1] in B2 NiAl"], "definition": "A segregation energy is that of the cell with the guest at a site, less that with it at the reference, 11.2 Å from the fault's middle. A negative one means that the fault binds the guest. As the clean fault relaxed, its two sides moved 0.8 Å sideways from the ideal structure's.", "method": "r²SCAN, with plane waves and PAW, in a fixed periodic cell of 144 sites, in which the faults lie 24 Å apart and the guest 8.1 Å from its images. The learned potential PET-MAD, which knows no charge, relaxed 15 starts, with the guest or its neighbours pushed off each site. r²SCAN relaxed every atom, from each ideal site, keeping each start's symmetry. The plane waves faded out smoothly about a cutoff of 480 eV, with Gaussian smearing of 0.2 eV, and energies are taken to zero width. It was relaxed on 3×3×1 k-points, and its energy is on 9×8×2. The DFT code's search for lower electronic states ran on each final structure, on the coarser mesh, and included magnetic ones. PBEsol and RPBE repeated the main sites as single points on r²SCAN's structures, at 360 and 360 eV. The structures were scaled by 0.999 for PBEsol and 1.018 for RPBE, which brings the pure host to that functional's own volume. There is no spin–orbit coupling, and no vibration or temperature. Neighbours are listed out to 3.03 Å, or to 1.22 times the nearest one's distance if that is more.", "known_errors": "These segregation energies haven't been checked against measurements. Wider or longer cells, or denser k-meshes, moved the energies of ten substitutional solutes in nonmagnetic elemental metals by 0.005 eV (5%) on average, and at most by 0.02. Larger cells weren't tried in compounds. A search with three times the starts and no symmetry changed one of 13 cases drawn at random, none of them an interstitial, by over 0.01 eV. That was Ni in TiN, by 0.06, which can leave its site in several directions. A metal's expansion is an estimate, corrected by the finer mesh's stress and a guessed stiffness, and can differ by 0.05 Å from its relaxed structure's.", "segregation_energy_on_the_site_nearest_the_fault's_middle_eV": {"r2SCAN": -0.859, "PBEsol": -0.803, "RPBE": -0.703}, "agreement": "The methods agree on the sign. They span 0.156, or 20% of their mean size.", "sites": [{"height_ang": -1.04, "segregation_energy_eV": {"r2SCAN": -0.859, "PBEsol": -0.803, "RPBE": -0.703}, "r2SCAN": {"without_the_guest": {"neighbours_ang": "2 Al at 2.468, 2 Al at 2.477, 2 Al at 2.484, 1 Al at 2.497, 2 Ni at 2.673, 4 Ni at 2.864", "bader_charge_e": -1.8}, "neighbours_ang": "2 Ni at 2.590, 2 Al at 2.637, 1 Al at 2.690, 2 Al at 2.744, 2 Al at 2.755, 2 Ni at 2.833, 1 Ni at 2.841, 1 Ni at 3.090", "move_off_the_site_ang": 0.25, "segregation_on_the_coarser_mesh_eV": -0.83}}, {"height_ang": -3.07, "segregation_energy_eV": {"r2SCAN": 0.2, "PBEsol": 0.196, "RPBE": 0.182}, "r2SCAN": {"without_the_guest": {"neighbours_ang": "2 Al at 2.449, 6 Al at 2.480, 1 Ni at 2.835, 4 Ni at 2.864, 1 Ni at 2.874", "bader_charge_e": -2.0}, "neighbours_ang": "2 Al at 2.651, 2 Al at 2.665, 1 Ni at 2.675, 2 Al at 2.678, 2 Al at 2.694, 1 Ni at 2.854, 1 Ni at 2.861, 1 Ni at 2.875, 1 Ni at 2.896, 1 Ni at 2.906", "move_off_the_site_ang": 0.11, "bader_charge_e": 0.8, "segregation_on_the_coarser_mesh_eV": 0.223}}, {"height_ang": -5.08, "segregation_energy_eV": {"r2SCAN": -0.095}, "r2SCAN": {"without_the_guest": {"neighbours_ang": "2 Al at 2.476, 6 Al at 2.484, 1 Ni at 2.835, 2 Ni at 2.864, 3 Ni at 2.874", "bader_charge_e": -1.92}, "neighbours_ang": "2 Al at 2.667, 2 Al at 2.671, 2 Al at 2.683, 2 Al at 2.708, 1 Ni at 2.747, 1 Ni at 2.838, 1 Ni at 2.845, 1 Ni at 2.854, 1 Ni at 2.859, 1 Ni at 2.888", "move_off_the_site_ang": 0.05, "bader_charge_e": 0.84, "segregation_on_the_coarser_mesh_eV": -0.072}}, {"height_ang": -9.14, "segregation_energy_eV": {"r2SCAN": 0.018}, "r2SCAN": {"without_the_guest": {"neighbours_ang": "8 Al at 2.481, 1 Ni at 2.856, 5 Ni at 2.864", "bader_charge_e": -1.93}, "neighbours_ang": "4 Al at 2.667, 2 Al at 2.689, 2 Al at 2.694, 2 Ni at 2.819, 2 Ni at 2.848, 1 Ni at 2.851, 1 Ni at 2.862", "move_off_the_site_ang": 0.01, "bader_charge_e": 0.83, "segregation_on_the_coarser_mesh_eV": 0.018}}, {"height_ang": -11.16, "role": "the reference", "stands_at_eV": 0.0, "r2SCAN": {"without_the_guest": {"neighbours_ang": "8 Al at 2.480, 6 Ni at 2.864", "bader_charge_e": -1.94}, "neighbours_ang": "4 Al at 2.666, 4 Al at 2.691, 1 Ni at 2.830, 3 Ni at 2.839, 2 Ni at 2.849", "move_off_the_site_ang": 0.01, "bader_charge_e": 0.82}}], "relaxation_volume_at_the_reference_from_the_cell's_pressure_r2SCAN_ang3": 17.0, "clean_fault_r2SCAN": {"energy_mJ_per_m2": 550, "expansion_along_the_normal_ang": 0.09, "volume_for_each_site_ang3": 11.79}, "perfect_crystal_r2SCAN": {"space_group": "Pm-3m (221)", "unstrained_cell_to_which_the_indices_refer": {"a_ang": 2.864, "b_ang": 2.864, "c_ang": 2.864, "alpha": 90.0, "beta": 90.0, "gamma": 90.0}, "bulk_modulus_at_fixed_shape_and_sites_GPa": 176}, "structures_r2SCAN": {"about": "The atoms are those nearest the guest, in Å from it, with z along the fault's normal.", "cell_ang": [[0.0, 8.1, 0.0], [-8.592, 0.0, 0.0], [-1.432, -2.842, 24.389]], "at_a_height_of_-1.04_ang": ["Zr 0.000 0.000 0.000", "Ni -1.488 -0.622 2.024", "Ni 1.500 -0.618 2.022", "Al -1.612 -2.077 -0.192", "Al 1.621 -2.073 -0.194", "Al 0.008 1.607 2.158", "Al -1.458 2.315 -0.202", "Al 1.466 2.312 -0.200", "Al -1.491 0.188 -2.309", "Al 1.499 0.187 -2.306", "Ni -2.824 0.141 -0.181", "Ni 0.002 -1.852 -2.145", "Ni 2.832 0.141 -0.178", "Ni 0.005 2.182 -2.187", "Al 0.007 -2.560 1.994", "Al -2.802 1.433 1.996", "Al 2.818 1.434 1.999", "Ni 0.007 -3.836 -0.186", "Al 0.006 -0.556 3.988", "Ni -2.870 -1.851 -2.229", "Ni 2.882 -1.850 -2.231", "Ni -2.885 2.205 -2.205", "Ni 2.890 2.204 -2.205", "Ni 0.004 0.200 -4.258", "Ni -1.458 3.559 1.970", "Ni 1.471 3.560 1.971", "Al -2.920 -2.622 2.048", "Al 2.932 -2.622 2.045", "Ni -1.450 1.473 4.054", "Ni 1.463 1.474 4.054"], "at_the_reference": ["Zr 0.000 0.000 0.000", "Al -1.542 -2.173 0.006", "Al 1.543 -2.173 0.007", "Al 1.540 2.178 0.005", "Al -1.540 2.179 0.004", "Al 1.539 0.009 -2.206", "Al -1.538 0.009 -2.207", "Al 1.534 0.005 2.212", "Al -1.534 0.004 2.211", "Ni 0.001 -1.988 -2.014", "Ni 0.000 -1.991 2.023", "Ni 0.001 2.000 -2.013", "Ni -0.001 1.996 2.022", "Ni 2.849 0.003 0.007", "Ni -2.849 0.005 0.005", "Ni 0.000 -4.045 0.005", "Ni -2.878 -2.022 -2.051", "Ni 2.879 -2.022 -2.052", "Ni -2.880 -2.028 2.063", "Ni 2.881 2.038 -2.054", "Ni -2.881 2.032 2.060", "Ni 2.882 -2.029 2.063", "Ni 2.881 2.032 2.060", "Ni -2.883 2.040 -2.054", "Ni 0.001 0.011 -4.118", "Ni -0.001 0.011 4.123"]}, "run_times": ["r²SCAN relaxation of the perfect crystal, in the DFT code (2 atoms): 16 s on 8 vCPUs (AMD EPYC).", "a search of a boundary's structures on the learned potential PET-MAD (24 atoms): 40 s on 16 vCPUs (AMD EPYC).", "r²SCAN relaxation of a fault, with single points of it and of the perfect crystal, in the DFT code (24 atoms): 543 s on 16 vCPUs (AMD EPYC).", "a search of a guest's sites and forms on the learned potential PET-MAD (144 atoms): 69 s on 16 vCPUs (AMD EPYC).", "r²SCAN runs of the wide cell without a guest, in the DFT code, 2 runs (144 atoms): 436 to 497 s each on 16 vCPUs (AMD EPYC).", "r²SCAN relaxation and single point of a guest at one site, in the DFT code, 5 runs (144 atoms): 795 to 1,171 s each on 32 vCPUs (AMD EPYC, Intel Xeon).", "PBEsol search for the perfect crystal's volume, in the DFT code (2 atoms): 5 s on 8 vCPUs (AMD EPYC).", "PBEsol single points on r²SCAN's structures, in the DFT code, 3 runs (144 atoms): 570 to 1,027 s each on 16 vCPUs (AMD EPYC, Intel Xeon).", "RPBE search for the perfect crystal's volume, in the DFT code (2 atoms): 7 s on 8 vCPUs (AMD EPYC).", "RPBE single points on r²SCAN's structures, in the DFT code, 3 runs (144 atoms): 681 to 726 s each on 16 vCPUs (AMD EPYC)."]}